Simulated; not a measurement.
{"series": "Local modes of N_O–Sc_Hf(+2) across hosts", "what_changes": "the host", "about": "These values are gathered from the members' own records, and the series may have further members that aren't given here. A pair of members is compared in the methods that have both. The methods disagree on it if two put it in opposite orders, each by more than any stated margin, and it's otherwise too close to tell if one is within that margin. Signs are counted likewise. A percentage is null where the mean size is within the margin. Agreement between methods doesn't show that they're right.", "quantities": [{"quantity": "the harmonic wavenumber of the highest local vibrational mode of the defect's light atoms and their neighbours, in cm⁻¹", "methods_and_checks": ["Plane-wave PAW DFT in VASP, by finite displacements, in cells of 64 to 224 sites. Each method relaxes the defect itself, on one fixed lattice. A mode counts as local only outside the host's phonon bands, so a defect with none may still vibrate faster than one whose mode lies in a gap between them. Another method's value is for the mode that is highest in r²SCAN, though it may not be that method's own highest. It's r²SCAN's value times their ratio, which may be from a smaller cell or fewer k-points. A small v is a vacancy. For modes of heavier atoms, r²SCAN passed a check against 45 measured lines in semiconductors, with none in an oxide. It found no mode for one. Its harmonic values of the rest were 2.0% off on average and 9% at worst, and its changes between defects in one host were 8% off, with the right sign in 269 of the 270 that were over 3%. HSE06 was about 2% off, and PBEsol and RPBE 3 to 4% too low."], "members": [{"member": "Hf₀.₅Zr₀.₅O₂ in hafnia's polar orthorhombic form, with Hf and Zr in alternate (001) planes", "note": "In r²SCAN it lies 19% above the host's phonon bands. The light atom with the largest share is N (64%), which is nearest to O at 1.46 Å and O at 1.47 Å.", "r²SCAN": 932.0, "HSE06": 991.0, "PBEsol": 934.0, "RPBE": 909.0}, {"member": "polar orthorhombic HfO₂", "note": "In r²SCAN it lies 19% above the host's phonon bands. The light atom with the largest share is N (65%), which is nearest to O at 1.46 Å and O at 1.47 Å.", "r²SCAN": 932.0, "HSE06": 992.0, "PBEsol": 934.0, "RPBE": 910.0}], "agreement": {"margin": 10.0, "all methods": {"on_each_member's_sign": {"agree": 2, "disagree": 0}, "on_each_pair's_order": {"agree": 0, "disagree": 0, "too_close_to_tell": 1}}, "HSE06 against r²SCAN": {"on_each_member's_sign": {"agree": 2, "disagree": 0}, "on_each_pair's_order": {"agree": 0, "disagree": 0, "too_close_to_tell": 1}, "mean_difference": 59.5, "mean_absolute_difference_as_percent_of_the_mean_size": 6.4, "mean_absolute_difference_in_changes_between_members_as_percent_of_their_mean_size": null}, "PBEsol against r²SCAN": {"on_each_member's_sign": {"agree": 2, "disagree": 0}, "on_each_pair's_order": {"agree": 0, "disagree": 0, "too_close_to_tell": 1}, "mean_difference": 2.0, "mean_absolute_difference_as_percent_of_the_mean_size": 0.2, "mean_absolute_difference_in_changes_between_members_as_percent_of_their_mean_size": null}, "RPBE against r²SCAN": {"on_each_member's_sign": {"agree": 2, "disagree": 0}, "on_each_pair's_order": {"agree": 0, "disagree": 0, "too_close_to_tell": 1}, "mean_difference": -22.5, "mean_absolute_difference_as_percent_of_the_mean_size": 2.4, "mean_absolute_difference_in_changes_between_members_as_percent_of_their_mean_size": null}}}]}